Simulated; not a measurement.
{"formula": "Fr2Mg2Po3", "space_group": "C2/m", "property": "band gap", "method": {"name": "HSE06, without phonons or spin–orbit coupling, but for the values that name the coupling", "program": "dft", "known_error": "We have no test against measurement on compounds of Po or At, and in our tests on 56 of Tl, Pb or Bi, HSE06 without spin–orbit coupling missed the measured gap by 0.5 eV on average, and was usually too wide."}, "notes": ["The change that spin–orbit coupling makes to the gap is from HSE06 made self-consistent with it.", "In our tests on 16 gaps under 4 eV, HSE06 with the coupling was 0.2 eV narrower than measured on average, and it can be 1 eV narrower in an ionic crystal.", "Coordinates of k are in the reciprocal axes of the conventional cell.", "The remaining notes are on the crystal's structure and ground state.", "Nearly all the compounds of Fr and Po from which the hull is built are copies of like elements' compounds, so a missing competing phase is likelier than usual.", "The ground state's two gaps alone don't show whether spin–orbit coupling has inverted the bands."], "structure": {"cell": {"a": 15.655, "b": 4.782, "c": 9.775, "beta": 123.33}, "sites": [["Fr", "4i", 0.4317, 0, 0.6489], ["Mg", "4i", 0.1963, 0, 0.0648], ["Po", "2a", 0, 0, 0], ["Po", "4i", 0.1862, 0, 0.7557]], "relaxed_in": "r²SCAN+rVV10", "starting_structure": "a guess, made by putting other elements into another crystal's structure, with its cell estimated from like compounds, by learned potentials and a fit to DFT's volumes"}, "values": {"band_gap_eV": 1.35, "gap_type": "indirect", "valence_top_at": "zone-boundary point k = (1, 0, −0.5)", "conduction_bottom_at": "Γ", "least_direct_gap_eV": 1.42, "least_direct_gap_at": "Γ", "band_gap_with_spin_orbit_eV": 0.91, "gap_type_with_spin_orbit": "indirect, but nearly direct", "least_direct_gap_with_spin_orbit_eV": 0.92}, "ground_state": {"method": "r²SCAN+rVV10", "program": "dft", "energy_above_hull_meV_per_atom": 45, "band_gap_eV": 1.11, "band_gap_with_spin_orbit_eV": 0.75, "magnetic_order": "none"}, "run_times": {"this_property": ["HSE06 single point with band energies (7 atoms, 54 k-points, bands at 2 k-points): 50 s on 32 vCPUs (Intel Xeon).", "HSE06 single point with band energies, 2 runs (7 atoms, bands at 2 k-points): 12 s (16 k-points) and 25 s (30 k-points) on 16 vCPUs.", "HSE06+SOC single point with band energies (7 atoms, 30 k-points, bands at 2 k-points): 15 min on 32 vCPUs (Intel Xeon).", "Together these used 8.8 vCPU-hours."]}}